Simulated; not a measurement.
{"formula": "Ir4PdIn5", "space_group": "P4/mmm", "property": "orbital make-up of the electronic states", "method": {"name": "r²SCAN, with Löwdin's projections of the states", "program": "our DFT code", "known_error": "In our tests on 61 crystals, our DFT code and VASP agreed within 0.05 eV on a centre and 1 point on a share nine times in ten, but another choice of orbitals often changes a share by 10 to 60% of itself, and typically moves a centre by 0.1 eV, or by 0.3 for an early metal's d and 0.7 for a metal's p."}, "notes": ["Our DFT code projects the states on free atoms' orbitals, made orthogonal by Löwdin's method, and our own script averages over energy, so counts and shares are approximate.", "A shell's centre is the mean energy of the middle 80% of its filled states, over all its element's atoms, and its marks are the means around their 10% and 90% points. Its count includes its share of the bonds, so a formally empty shell has one too.", "Energies are from the Fermi level, and states are counted down to −12 eV, or −17 for In 5s and In 5p. A shell may have gaps between its marks, so its centre is a mean and needn't be a level. Weight in a distant band can pull a mark far out, and the centre too.", "Densities of states are of both spins, and are converged to about 5%, except beside narrow peaks and in dips. Those at the Fermi level are averaged over about 0.1 eV, so beside a steep edge they take in its tail.", "The rest of the states lies in shells that aren't named, such as most elements' outer s, or in no orbital, as between the atoms. Most metals' empty p shells aren't projected on, so their neighbours' counts and shares take in part of that weight.", "These states are calculated without spin–orbit coupling, which would split In 5p and Ir 5d."], "values": {"filled_shells": {"Pd 4d": {"electrons_per_atom": 9.4, "centre_eV": -3.48, "lower_mark_eV": -5.0, "upper_mark_eV": -2.1}, "Ir 5d": {"electrons_per_atom": 8.2, "centre_eV": -2.62, "lower_mark_eV": -4.9, "upper_mark_eV": -1.1}, "In 5s": {"electrons_per_atom": 0.9, "centre_eV": -7.19, "lower_mark_eV": -9.8, "upper_mark_eV": -4.0}, "In 5p": {"electrons_per_atom": 2.1, "centre_eV": -4.56, "lower_mark_eV": -8.5, "upper_mark_eV": -1.4}}, "states_at_the_fermi_level_per_eV_per_atom": 0.3, "mean_states_per_eV_per_atom_in_ranges_from_the_fermi_level": {"−1.5 to 0 eV": 0.61, "−0.3 to 0 eV": 0.25, "0 to 0.3 eV": 0.3, "0 to 1.5 eV": 0.38}, "shares_at_the_fermi_level_percent": {"Ir 5d": 54, "In 5p": 25, "Pd 4d": 6, "In 5s": 4, "the rest": 11}, "states_at_the_fermi_level_per_eV_per_atom_of_its_element": {"Pd 4d": 0.17, "Ir 5d": 0.4, "In 5s": 0.025, "In 5p": 0.15}}, "structure": {"cell": {"a": 3.077, "c": 17.839}, "sites": [["Pd", "1a", 0, 0, 0], ["Ir", "2g", 0, 0, 0.2011], ["Ir", "2g", 0, 0, 0.4006], ["In", "1d", 0.5, 0.5, 0.5], ["In", "2h", 0.5, 0.5, 0.1036], ["In", "2h", 0.5, 0.5, 0.3019]], "relaxed_in": "r²SCAN", "starting_structure": "a guess, made by putting other elements into a known structure and scaling its cell"}, "ground_state": {"method": "r²SCAN", "program": "our DFT code", "energy_above_hull_meV_per_atom": 48, "magnetic_order": "none"}, "notes_on_the_results": {"notes": ["Within 1.5 eV of the Fermi level the density of states, per eV and atom and averaged over about 0.1 eV, is highest (1.34) at −1.35 eV. Within 1.5 eV of the Fermi level it is lowest (0.23) at −0.20 eV."]}, "run_times": {"this_property": ["Our DFT code, r²SCAN single point with density of states (10 atoms, 432 k-points, 1,764-point k-mesh for the density of states): 23 s on 16 vCPUs (AMD EPYC)."]}}